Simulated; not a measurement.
{"formula": "(S8)3(AsBr3)", "space_group": "R3m", "property": "Bader charges", "method": {"name": "r²SCAN+rVV10, with Bader's analysis of the density", "program": "our DFT code", "known_error": "In our tests on over 100 crystals, our DFT code's and VASP's mean charges of an element differed by 0.01 e in the median, and by about 0.3 e at most, in perchlorates, where our DFT code's match a calculation with all the electrons."}, "notes": ["A Bader charge is not an oxidation state: in a salt it's usually smaller, and in an alloy it also counts how the atoms share the space.", "Our own script averages the atoms' charges, and gives any maximum of the density on a bond between two like atoms of a non-metal or metalloid to those atoms.", "The remaining notes are on the crystal's structure and ground state.", "In a crystal of molecules, the gap in r²SCAN+rVV10 was typically 35 to 45% narrower than by G₀W₀ in our tests."], "values": {"mean_charges_e": {"As": 1.01, "S": 0.0, "Br": -0.34}, "mean_basin_volumes_Å3": {"As": 21.1, "S": 25.1, "Br": 37.7}}, "structure": {"cell": {"a": 24.404, "c": 4.297}, "sites": [["As", "3a", 0, 0, 0.0378], ["S", "9b", 0.0906, 0.9094, 0.1595], ["S", "9b", 0.2026, 0.7974, 0.235], ["S", "18c", 0.0367, 0.2105, 0.3982], ["S", "18c", 0.0399, 0.4235, 0.868], ["S", "18c", 0.1168, 0.3684, 0.4568], ["Br", "9b", 0.284, 0.716, 0.4447]], "relaxed_in": "r²SCAN+rVV10", "starting_structure": "a guess, made by putting other elements into another crystal's structure, and relaxing or resizing it with learned potentials"}, "ground_state": {"method": "r²SCAN+rVV10", "program": "our DFT code", "energy_above_hull_meV_per_atom": 1, "magnetic_order": "none"}, "run_times": {"this_property": ["Our DFT code, r²SCAN+rVV10 single point with Bader charges (28 atoms, 64 k-points): 17 s on 16 vCPUs (AMD EPYC)."]}}